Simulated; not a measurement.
{"formula": "Sr3Y4Te8", "space_group": "C2/m", "property": "plasma frequency and Fermi velocity", "method": {"name": "r²SCAN+rVV10", "program": "The DFT code and BoltzTraP2 26.3.1", "known_error": "In our tests on 28 metals, its plasma frequencies missed the measured ones by 13% in the median and were mostly too high, most of all in the magnets Fe and FeSn, at 1.7 and 2.6 times the measured."}, "notes": ["BoltzTraP2 interpolated the bands from 904 irreducible k-points. The sums over the Fermi surface are at 300 K, without spin–orbit coupling. The plasma frequency is Drude's, unscreened. All electrons are taken to have one mean free path λ, which isn't calculated. Correlations that make electrons heavier are left out."], "structure": {"cell": {"a": 12.645, "b": 12.675, "c": 8.872, "beta": 134.29}, "sites": [["Sr", "2a", 0, 0, 0], ["Sr", "4e", 0.25, 0.25, 0], ["Y", "2b", 0, 0.5, 0], ["Y", "2d", 0, 0.5, 0.5], ["Y", "4f", 0.25, 0.25, 0.5], ["Te", "4g", 0, 0.2561, 0], ["Te", "4h", 0, 0.253, 0.5], ["Te", "4i", 0.257, 0, 0.5127], ["Te", "4i", 0.2635, 0, 0.0116]], "relaxed_in": "r²SCAN+rVV10", "starting_structure": "a guess, made by putting other elements into a known structure and scaling its cell"}, "values": {"plasma_frequency_eV": 2.96, "rms_fermi_velocity_1e5_m_per_s": 6.4, "resistivity_times_mean_free_path_1e-16_ohm_m2": 36.2, "lowest_plasma_frequency_eV": 2.77, "highest_plasma_frequency_eV": 3.11, "resistivity_times_mean_free_path_along_best_axis_1e-16_ohm_m2": 33.6, "resistivity_times_mean_free_path_along_worst_axis_1e-16_ohm_m2": 40.0}, "ground_state": {"method": "r²SCAN+rVV10", "program": "dft", "energy_above_hull_meV_per_atom": 61, "magnetic_order": "none"}, "notes_on_the_results": {"notes": ["The plasma frequency is 3.11 eV at 3° from the normal to the ab plane, 2.98 along b and 2.77 at 3° from a, with a root mean square of 2.96. On their own k-mesh, these sums have 0.28 states per eV and atom at the Fermi level.", "The resistivity times λ is 33.6 × 10⁻¹⁶ Ω m² normal to the ab plane, 35.6 along b and 40.0 along a, with a harmonic mean of 36.2."]}, "run_times": {"this_property": ["r²SCAN+rVV10 single point with band energies, 7 runs (15 atoms, 96 k-points): from 43 s (bands at 130 k-points) to 2.2 min (bands at 904 k-points) on 16 vCPUs (Intel Xeon), summing to 9.4 min.", "BoltzTraP2, band interpolation and Boltzmann transport, 4 runs (15 atoms, 4 bands): from 3 s (46 irreducible k-points) to 5 s (904 irreducible k-points) on 4 vCPUs (AMD EPYC), summing to 15 s.", "Together these used 2.5 vCPU-hours."]}}